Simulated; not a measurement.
{"formula": "Ca4MgZn", "space_group": "F-43m", "property": "magnetic ground state among collinear orders", "method": {"name": "r²SCAN", "program": "dft", "known_error": "On metals with no moment on V to Ni or in an f shell in our tests, it told rightly whether a magnet has a net moment or is an antiferromagnet in 4 of 7, gave moments to 7 of 18 that have no magnetic order, and made weak magnets' moments several times too large. Its competing phases and elements may have used any of our builds. Put on one zero, their energies agreed within 0.13 meV per atom in nine of ten, but about one magnetic run in fifty ended in another state."}, "notes": ["The moments are spins alone, and a site's is that within a sphere whose radius is about 0.4 of its atom's shortest bond.", "The polarisation is averaged over about 0.1 eV."], "caution": "Some of these results are doubtful; see the notes after them.", "structure": {"cell": {"a": 14.736}, "sites": [["Ca", "16e", 0.1011, 0.1011, 0.1011], ["Ca", "24f", 0.3087, 0, 0], ["Ca", "24g", 0.5551, 0.25, 0.25], ["Mg", "16e", 0.3271, 0.3271, 0.3271], ["Zn", "16e", 0.8926, 0.8926, 0.8926]], "relaxed_in": "r²SCAN", "starting_structure": "a guess, made by putting other elements into another crystal's structure, and relaxing or resizing it with learned potentials"}, "values": {"magnetic_order": "ferromagnetic", "kind_of_order_is_decided_in_this_method": true, "net_moment_μB_per_formula_unit": 0.09, "magnetisation_T": 0.005, "site_moments_μB": {"Zn": 0.05}, "spin_polarisation_at_fermi_level_percent": 5, "list_of_orders": [{"order": "parallel spins", "energy_meV_per_magnetic_atom": 0}, {"order": "no moments", "energy_meV_per_magnetic_atom": 23}]}, "ground_state": {"method": "r²SCAN", "program": "dft", "energy_above_hull_meV_per_atom": 0}, "notes_on_the_results": {"notes": ["By their coarse meshes of k-points, the list's energies can be several meV off.", "Learned potentials relaxed some other structures of this formula and put them higher, and DFT didn't calculate them, so one may still be lower.", "DFT often gives a metal weak moments that the real one lacks, so this one's may not be real.", "This is the lowest state found from five collinear starts. The list's distances and energies, per Zn, are from rougher runs with fewer k-points, on the structure relaxed from parallel spins. With the full k-points, and relaxed only where that promised a gain, the best other state lies 27 meV per Zn higher."]}}